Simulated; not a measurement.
{"material": "Pnma MoO₃(100) on P-3m1 MgO₂H₂(0001)", "family": "junctions of semiconductors and insulators", "design": {"substrate": "MgO2H2", "film": "MoO3", "fit": 1}, "method": "One abrupt interface between two stoichiometric slabs in vacuum, at 0 K, with the film strained to the substrate. Indices are on the axes of each space group's standard setting. Each crystal was relaxed beforehand in r²SCAN+rVV10 in VASP. The learned potential PET-MAD ranked its faces and endings, and with D3 chose the arrangement, and but for magnetic metals and some other magnets set the film's thinning and inner displacements and each slab's far face, which DFT holds as they are. r²SCAN+rVV10 in our DFT code (PAW, 480 eV, dipole correction) relaxed up to 6 Å on each side of the interface, and the same atoms of each slab alone, for up to three pairs of endings. The values are those of the pair with the highest work of separation less the cost of its two cuts, which is the potential's less what the bare slabs gain in DFT. Band edges are those of the unstrained bulk crystals in HSE06, plus any spin–orbit shift from r²SCAN in VASP, lined up by the atoms' potentials in each slab's middle, and followed to the interface along any field there.", "check_against_measurements": {"summary": "The valence offsets were compared with published measurements on 103 pairs, whatever face was measured, and the conduction offsets on 40, many of them derived from measured gaps. They were 0.91 and 0.93 eV off (root mean square). Half of the valence offsets were within 0.38 eV, but 19 missed by over 1 eV, and the worst by 3.9 eV. Sorted afterwards, those with a face that is said to be made neutral by a partly filled plane, or with a warning of a field, did no better than predicting no change, and those with a gap of over 6 eV were about 1.2 eV off. The work and the dipole are unchecked. About a fifth of the library was added after this comparison: most of its magnets, ordered alloys and semimetals, every crystal of over 24 atoms, and those with Pr, Nd or a noble gas.", "properties": {"valence offset": {"bar": "missed, with a mean error in a change of 0.92 eV, against a bar of 0.35 and 1.76 for predicting no change", "least_change_taken_as_resolved": "0.95 eV"}, "conduction offset": {"bar": "missed, with a mean error in a change of 0.70 eV, against a bar of 0.35 and 1.42 for predicting no change", "least_change_taken_as_resolved": "0.95 eV"}}}, "warnings": ["Nothing tests how far the two crystals would react in time, or whether this interface could be grown. Other faces, endings or oxygen contents can give very different values."], "caution": "Some of these results are doubtful; see the notes after them.", "substrate": {"formula": "MgO2H2", "space_group": "P-3m1", "lattice_lengths_A": [3.12, 3.12, 4.574], "face": "(0001)", "cells_in_the_ending": 1, "outer_planes_before_relaxing": "H, O at 1.0 Å, Mg at 2.0 Å", "on_the_relaxed_bare_face": "each element's outermost atom lies at a depth of 0.0 Å for H, 1.0 Å for O and 2.0 Å for Mg", "hse06_gap_eV": 6.54, "r2scan_rvv10_gap_without_spin_orbit_coupling_eV": 5.34, "spin_orbit_coupling_included": false, "bare_ionisation_energy_eV": 5.52, "bare_electron_affinity_eV": -1.03}, "film": {"formula": "MoO3", "space_group": "Pnma", "lattice_lengths_A": [13.616, 3.687, 3.901], "face": "(100)", "cells_in_the_ending": 1, "outer_planes_before_relaxing": "O, MoO at 1.8 Å, O at 2.2 Å", "on_the_relaxed_bare_face": "each element's outermost atom lies at a depth of 0.0 Å for O and 1.7 Å for Mo", "note": "The lattice lengths are the unstrained crystal's, and the bare levels the strained film's.", "hse06_gap_eV": 3.2, "r2scan_rvv10_gap_without_spin_orbit_coupling_eV": 2.25, "spin_orbit_coupling_included": true, "bare_ionisation_energy_eV": 9.42, "bare_electron_affinity_eV": 6.22}, "fit": "3 cells of MoO₃(100) on 5 of MgO₂H₂(0001), with [011] along [1-100], in 42.1 Å² and 172 atoms; the film is strained by +2.3% and −4.5% in the plane and +0.7% along its normal", "values": {"valence_offset_eV": -1.38, "conduction_offset_eV": -4.72, "work_of_separation_J_per_m2": 0.31, "shortest_distance_across_A": 2.18, "interface_dipole_eV": 2.53, "alignment": "staggered (type II), with the lower conduction edge in MoO₃ and the higher valence edge in MgO₂H₂"}, "standard_errors": {}, "definitions": {"valence_offset_eV": "The film's valence edge less the substrate's.", "conduction_offset_eV": "The film's conduction edge less the substrate's.", "work_of_separation_J_per_m2": "The energy to part the interface into two relaxed slabs, with the film still strained.", "shortest_distance_across_A": "The shortest distance between an atom of the substrate and one of the film.", "interface_dipole_eV": "How far joining raises the film's levels against the substrate's, from where a common vacuum level puts them."}, "search": ["the learned potential PET-MAD, with D3's dispersion, relaxed 32 placings, and has a work of separation of 0.68 J/m² for this one", "MgO₂H₂ ends, before relaxing and in one cell of its face, in H, O at 1.0 Å, Mg at 2.0 Å", "MoO₃ ends, before relaxing and in one cell of its face, in O, MoO at 1.8 Å, O at 2.2 Å"], "other_endings": [], "bonding": "shortest distance across 2.18 Å (O–H, the film's atom first); contacts within 1.17 times their covalent radii and 0.7 Å of both atoms' shortest: none", "structure": {"cell_A": [[0.0, 5.404, 0.0], [-7.799, -2.702, 0.0], [0.0, 0.0, 53.76]], "symbols": "H O Mg O H H O Mg O H H O Mg O H H O Mg O H H O Mg O H H O Mg O H H O Mg O H H O Mg O H H O Mg O H H O Mg O H H O Mg O H H O Mg O H H O Mg O H H O Mg O H H O Mg O H H O Mg O H H O Mg O H H O Mg O H H O Mg O H H O Mg O H O Mo O O O O Mo O O Mo O O O O Mo O O Mo O O O O Mo O O Mo O O O O Mo O O Mo O O O O Mo O O Mo O O O O Mo O O Mo O O O O Mo O O Mo O O O O Mo O O Mo O O O O Mo O", "substrate_atoms": 100, "positions_from_the_learned_potential_A": [[-4.67, 0.89, 7.09], [-4.67, 0.9, 8.04], [-6.23, -0.0, 9.07], [-6.23, 1.8, 10.11], [-6.24, 1.8, 11.07], [-4.68, 0.9, 11.69], [-4.68, 0.9, 12.66], [-6.24, -0.0, 13.69], [-6.24, 1.8, 14.73], [-6.24, 1.8, 15.7], [-4.68, 0.9, 16.27], [-4.68, 0.9, 17.23], [-6.24, -0.0, 18.27], [-6.24, 1.8, 19.31], [-6.24, 1.8, 20.27], [-4.68, 0.9, 20.88], [-4.68, 0.9, 21.84], [-6.24, 0.0, 22.93], [-6.23, 1.8, 23.91], [-6.24, 1.82, 24.86], [-1.55, 0.89, 7.09], [-1.55, 0.9, 8.04], [-3.12, -0.0, 9.07], [-3.11, 1.8, 10.11], [-3.12, 1.8, 11.07], [-1.56, 0.9, 11.69], [-1.56, 0.9, 12.66], [-3.12, -0.0, 13.69], [-3.12, 1.8, 14.73], [-3.12, 1.8, 15.7], [-1.56, 0.9, 16.27], [-1.56, 0.9, 17.23], [-3.12, -0.0, 18.27], [-3.12, 1.8, 19.31], [-3.12, 1.8, 20.27], [-1.55, 0.91, 20.88], [-1.55, 0.91, 21.84], [-3.11, 0.0, 22.93], [-3.12, 1.81, 23.9], [-3.11, 1.74, 24.85], [-3.11, 3.59, 7.09], [-3.11, 3.6, 8.04], [-4.68, 2.7, 9.07], [-4.67, -0.91, 10.11], [-4.68, -0.9, 11.07], [-3.12, 3.6, 11.69], [-3.12, 3.6, 12.66], [-4.68, 2.7, 13.69], [-4.68, -0.9, 14.73], [-4.68, -0.9, 15.7], [-3.12, 3.6, 16.27], [-3.12, 3.6, 17.23], [-4.68, 2.7, 18.27], [-4.68, -0.9, 19.31], [-4.68, -0.9, 20.27], [-3.12, 3.6, 20.88], [-3.11, 3.61, 21.84], [-4.68, 2.7, 22.94], [-4.67, -0.89, 23.89], [-4.69, -0.96, 24.85], [-6.23, -1.81, 7.09], [-6.23, -1.81, 8.04], [-7.79, 2.7, 9.07], [-7.79, -0.91, 10.11], [-7.8, -0.9, 11.07], [-6.24, -1.8, 11.69], [-6.24, -1.8, 12.66], [0.0, 0.0, 13.69], [0.0, 1.8, 14.73], [0.0, 1.8, 15.7], [-6.24, -1.8, 16.27], [-6.24, -1.8, 17.23], [0.0, 0.0, 18.27], [0.0, 1.8, 19.31], [-7.79, -0.89, 20.27], [-6.24, -1.8, 20.88], [-6.24, -1.8, 21.84], [-7.79, -2.7, 22.94], [-7.79, -0.9, 23.9], [-7.79, -0.81, 24.86], [-7.79, 0.89, 7.09], [-7.79, 0.9, 8.04], [-1.56, 2.7, 9.07], [-1.55, 4.5, 10.11], [-1.56, 4.5, 11.07], [0.0, 3.6, 11.69], [0.0, 3.6, 12.66], [-1.56, 2.7, 13.69], [-1.56, 4.5, 14.73], [-1.56, 4.5, 15.7], [0.0, 3.6, 16.27], [0.0, 3.6, 17.23], [-1.56, 2.7, 18.27], [-1.56, 4.5, 19.31], [-1.57, 4.51, 20.27], [-0.01, 3.62, 20.88], [-7.8, 0.91, 21.84], [-1.55, 2.71, 22.94], [-1.55, 4.51, 23.91], [-1.57, 4.55, 24.86], [-6.35, 1.78, 46.67], [-6.3, 1.72, 45.01], [-5.15, 0.4, 44.71], [-7.77, 0.45, 44.5], [-3.85, -0.91, 42.57], [-6.48, -0.87, 42.38], [-5.29, 3.26, 42.07], [-5.23, 3.2, 40.41], [-5.23, 0.5, 39.79], [-5.28, 0.55, 38.13], [-3.85, -0.84, 37.83], [-6.42, -0.91, 37.63], [-5.11, 0.43, 35.72], [-7.7, 0.36, 35.52], [-6.25, -1.02, 35.23], [-6.29, -0.96, 33.56], [-6.29, 1.75, 32.94], [-6.25, 1.7, 31.28], [-5.02, 0.45, 30.94], [-7.66, 0.48, 30.76], [-3.75, -0.88, 28.71], [-6.37, -0.84, 28.53], [-5.19, 3.25, 28.23], [-5.14, 3.19, 26.55], [-3.75, -0.93, 46.67], [-3.71, -0.98, 45.01], [-2.55, 3.1, 44.71], [-5.17, 3.15, 44.5], [-1.25, 1.8, 42.57], [-3.88, 1.83, 42.38], [-2.69, 0.55, 42.07], [-2.63, 0.5, 40.41], [-2.63, 3.2, 39.79], [-2.68, 3.25, 38.13], [-1.25, 1.86, 37.83], [-3.82, 1.8, 37.63], [-2.51, 3.13, 35.72], [-5.1, 3.07, 35.52], [-3.65, 1.69, 35.23], [-3.69, 1.74, 33.56], [-3.69, -0.96, 32.94], [-3.66, -1.0, 31.28], [-2.42, 3.15, 30.94], [-5.06, 3.18, 30.76], [-1.15, 1.83, 28.71], [-3.77, 1.85, 28.53], [-2.59, 0.54, 28.23], [-2.52, 0.48, 26.56], [-1.15, 1.78, 46.67], [-1.11, 1.72, 45.01], [-7.75, -2.31, 44.71], [-2.57, 0.45, 44.5], [-6.45, 1.8, 42.57], [-1.28, 4.54, 42.38], [-0.09, 3.26, 42.07], [-0.03, 3.2, 40.41], [-0.03, 0.5, 39.79], [-0.08, 0.55, 38.13], [-6.45, 1.86, 37.83], [-1.22, 4.5, 37.63], [-7.71, -2.27, 35.72], [-2.5, 0.36, 35.52], [-1.05, 4.39, 35.23], [-1.09, 4.44, 33.56], [-1.09, 1.75, 32.94], [-1.06, 1.7, 31.28], [-7.62, -2.25, 30.94], [-2.46, 0.48, 30.76], [-6.35, 1.83, 28.71], [-1.17, 4.56, 28.55], [-7.79, 0.55, 28.23], [-7.74, 0.52, 26.55]], "relaxed_positions_A": [[-4.67, 0.89, 7.09], [-4.67, 0.9, 8.04], [-6.23, -0.0, 9.07], [-6.23, 1.8, 10.11], [-6.24, 1.8, 11.07], [-4.68, 0.9, 11.69], [-4.68, 0.9, 12.66], [-6.24, 0.0, 13.69], [-6.24, 1.8, 14.73], [-6.24, 1.8, 15.7], [-4.68, 0.9, 16.27], [-4.68, 0.9, 17.23], [-6.24, 0.0, 18.27], [-6.24, 1.8, 19.31], [-6.24, 1.8, 20.27], [-4.68, 0.9, 20.87], [-4.68, 0.9, 21.83], [-6.24, 0.01, 22.9], [-6.24, 1.81, 23.91], [-6.22, 1.82, 24.87], [-1.55, 0.89, 7.09], [-1.55, 0.9, 8.04], [-3.12, -0.0, 9.07], [-3.11, 1.8, 10.11], [-3.12, 1.8, 11.07], [-1.56, 0.9, 11.69], [-1.56, 0.9, 12.66], [-3.12, 0.0, 13.69], [-3.12, 1.8, 14.73], [-3.12, 1.8, 15.7], [-1.56, 0.9, 16.27], [-1.56, 0.9, 17.23], [-3.12, 0.0, 18.27], [-3.12, 1.8, 19.31], [-3.12, 1.79, 20.27], [-1.54, 0.91, 20.88], [-1.56, 0.91, 21.84], [-3.12, 0.0, 22.9], [-3.12, 1.81, 23.9], [-3.11, 1.74, 24.86], [-3.11, 3.59, 7.09], [-3.11, 3.6, 8.04], [-4.68, 2.7, 9.07], [-4.67, -0.91, 10.11], [-4.68, -0.9, 11.07], [-3.12, 3.6, 11.69], [-3.12, 3.6, 12.66], [-4.68, 2.7, 13.69], [-4.68, -0.9, 14.73], [-4.68, -0.9, 15.7], [-3.12, 3.6, 16.27], [-3.12, 3.6, 17.23], [-4.68, 2.7, 18.27], [-4.68, -0.9, 19.31], [-4.68, -0.91, 20.27], [-3.11, 3.6, 20.87], [-3.12, 3.6, 21.83], [-4.68, 2.71, 22.9], [-4.68, -0.89, 23.9], [-4.7, -0.98, 24.85], [-6.23, -1.81, 7.09], [-6.23, -1.81, 8.04], [-7.79, 2.7, 9.07], [-7.79, -0.91, 10.11], [-7.8, -0.9, 11.07], [-6.24, -1.8, 11.69], [-6.24, -1.8, 12.66], [0.0, 0.0, 13.69], [0.0, 1.8, 14.73], [0.0, 1.8, 15.7], [-6.24, -1.8, 16.27], [-6.24, -1.8, 17.23], [0.0, 0.0, 18.27], [0.0, 1.8, 19.31], [-7.79, -0.88, 20.27], [-6.26, -1.81, 20.87], [-6.25, -1.8, 21.83], [-7.8, -2.7, 22.92], [-7.8, -0.89, 23.91], [-7.78, -0.8, 24.86], [-7.79, 0.89, 7.09], [-7.79, 0.9, 8.04], [-1.56, 2.7, 9.07], [-1.55, 4.5, 10.11], [-1.56, 4.5, 11.07], [0.0, 3.6, 11.69], [0.0, 3.6, 12.66], [-1.56, 2.7, 13.69], [-1.56, 4.5, 14.73], [-1.56, 4.5, 15.7], [0.0, 3.6, 16.27], [0.0, 3.6, 17.23], [-1.56, 2.7, 18.27], [-1.56, 4.5, 19.31], [-1.57, 4.51, 20.27], [-0.01, 3.63, 20.88], [-7.8, 0.91, 21.84], [-1.56, 2.71, 22.91], [-1.56, 4.51, 23.91], [-1.58, 4.55, 24.87], [-6.35, 1.76, 46.61], [-6.31, 1.7, 44.95], [-5.15, 0.38, 44.65], [-7.77, 0.44, 44.43], [-3.85, -0.92, 42.5], [-6.48, -0.88, 42.32], [-5.29, 3.24, 42.01], [-5.23, 3.19, 40.34], [-5.23, 0.48, 39.73], [-5.28, 0.54, 38.06], [-3.85, -0.86, 37.76], [-6.42, -0.92, 37.56], [-5.12, 0.41, 35.66], [-7.7, 0.35, 35.45], [-6.25, -1.03, 35.16], [-6.29, -0.98, 33.49], [-6.29, 1.73, 32.87], [-6.24, 1.67, 31.21], [-5.02, 0.41, 30.91], [-7.67, 0.45, 30.71], [-3.76, -0.91, 28.79], [-6.39, -0.88, 28.56], [-5.14, 3.22, 28.29], [-5.11, 3.18, 26.62], [-3.75, -0.94, 46.61], [-3.71, -1.0, 44.95], [-2.55, 3.08, 44.65], [-5.17, 3.14, 44.43], [-1.25, 1.78, 42.5], [-3.88, 1.82, 42.32], [-2.69, 0.54, 42.01], [-2.63, 0.49, 40.34], [-2.63, 3.19, 39.73], [-2.68, 3.24, 38.06], [-1.25, 1.84, 37.76], [-3.82, 1.78, 37.56], [-2.52, 3.11, 35.66], [-5.1, 3.05, 35.45], [-3.65, 1.67, 35.16], [-3.7, 1.73, 33.49], [-3.69, -0.97, 32.87], [-3.64, -1.03, 31.21], [-2.42, 3.11, 30.91], [-5.07, 3.16, 30.71], [-1.16, 1.8, 28.79], [-3.79, 1.82, 28.57], [-2.55, 0.52, 28.29], [-2.51, 0.48, 26.62], [-1.15, 1.76, 46.61], [-1.11, 1.7, 44.95], [-7.75, -2.32, 44.65], [-2.57, 0.44, 44.43], [-6.45, 1.78, 42.5], [-1.29, 4.52, 42.32], [-0.09, 3.24, 42.01], [-0.03, 3.19, 40.34], [-0.03, 0.48, 39.73], [-0.08, 0.54, 38.06], [-6.45, 1.84, 37.76], [-1.22, 4.48, 37.56], [-7.72, -2.29, 35.66], [-2.5, 0.35, 35.45], [-1.05, 4.37, 35.16], [-1.1, 4.43, 33.49], [-1.09, 1.73, 32.87], [-1.04, 1.67, 31.21], [-7.62, -2.29, 30.91], [-2.47, 0.45, 30.71], [-6.36, 1.8, 28.79], [-1.19, 4.52, 28.57], [-7.75, 0.53, 28.29], [-7.71, 0.49, 26.62]], "largest_force_eV_per_A": 0.042}, "notes_on_the_results": {"warnings": ["The joined cell has next to no gap in r²SCAN, so the offsets depend on how the states there are filled."]}, "run_times": ["structure search with the learned potential PET-MAD and D3 (172 atoms): 278 s on 16 vCPUs (AMD EPYC).", "r²SCAN+rVV10 potentials and edges of a bulk crystal in our DFT code, 2 runs (5 to 16 atoms): 3 to 6 s each on 16 vCPUs (AMD EPYC).", "HSE06 band edges of a bulk crystal in our DFT code, 2 runs (5 to 16 atoms): 7 to 13 s each on 16 vCPUs (AMD EPYC, Intel Xeon).", "r²SCAN+rVV10 relaxation of a slab in our DFT code, 3 runs (72 to 172 atoms): 70 to 682 s each on 16 vCPUs (AMD EPYC, Intel Xeon).", "r²SCAN+rVV10 single point of a slab in our DFT code, 3 runs (72 to 172 atoms): 27 to 146 s each on 16 vCPUs (AMD EPYC)."]}